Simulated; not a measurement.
{"material": "amorphous Si₇₆Y₂₄ oxide", "family": "silicate, aluminate and oxynitride glasses", "design": {"Al": 0, "Mg": 0, "Sr": 0, "La": 0, "Y": 24, "Sc": 0, "Ta": 0, "Ti": 0, "nitrogen": 0}, "nominal_atomic_percent": {"Si": 26.39, "Y": 8.33, "O": 65.28}, "method": "One small cell of this glass, which a learned potential quenched from the melt. r²SCAN in the DFT code relaxed the atoms without spin, in a cell whose volume the potential had set, and HSE06 was run on the result. A gap lies between a cell's highest filled and lowest empty levels at Γ, so tail and defect states count. The formation energy is from the elements' crystals and O₂ and N₂ molecules, with no correction. The quench is many orders of magnitude faster than any real melt's, and the glass has no hydrogen or pores, so a deposited film may be denser or lighter. This composition may crystallise or unmix when it is really melted.", "check_against_measurements": "None of these values has been checked against measurements.", "atoms_in_the_cell": {"O": 51, "Si": 21, "Y": 6}, "shows_crystalline_order": false, "formation_energy_ev_per_atom": -3.096, "r2scan_gap_ev": 4.864, "hse06_gap_ev": 5.954, "relaxation": {"converged": true, "steps": 9, "energy_change_ev": -0.091, "largest_force_left_ev_per_angstrom": 0.04}, "structure_from_the_learned_potential": {"cubic_cell_side_angstrom": 10.444, "positions_angstrom": {"O": [[9.139, 0.535, 5.761], [10.239, 8.573, 5.901], [6.263, 4.704, 8.077], [10.336, 3.758, 10.263], [6.572, 0.279, 2.103], [10.22, 1.711, 8.577], [2.621, 2.556, 3.999], [2.88, 4.046, 6.235], [3.695, 2.638, 1.498], [7.663, 1.706, 3.956], [5.902, 4.863, 5.417], [5.333, 2.995, 9.812], [0.794, 6.996, 7.948], [3.147, 4.541, 10.135], [3.621, 8.497, 2.505], [0.341, 5.123, 5.284], [1.036, 4.509, 1.871], [6.796, 9.506, 7.165], [7.432, 8.484, 1.43], [5.059, 6.864, 3.897], [0.235, 9.644, 8.217], [5.27, 9.729, 0.2], [8.545, 9.138, 3.911], [3.969, 9.81, 8.226], [7.136, 4.769, 0.237], [3.286, 8.253, 10.243], [8.99, 3.892, 2.045], [5.846, 7.914, 8.958], [6.641, 2.851, 1.849], [6.908, 1.54, 6.557], [9.649, 9.757, 1.641], [8.809, 3.239, 5.67], [4.387, 4.403, 3.296], [2.471, 7.104, 4.466], [6.868, 5.222, 2.926], [6.848, 6.825, 6.766], [8.015, 3.0, 9.037], [0.807, 2.553, 5.911], [2.858, 1.966, 9.572], [1.754, 9.953, 1.412], [5.051, 1.82, 3.65], [4.234, 9.127, 5.027], [10.127, 4.207, 7.714], [0.445, 10.335, 3.822], [1.633, 7.193, 1.39], [9.512, 7.163, 2.52], [3.049, 1.346, 6.404], [8.666, 8.084, 8.119], [7.692, 0.02, 10.059], [0.281, 1.784, 1.784], [4.272, 6.269, 7.074]], "Si": [[5.722, 5.64, 6.856], [3.906, 2.869, 3.065], [3.845, 7.947, 4.028], [10.247, 8.234, 7.561], [8.765, 8.562, 2.364], [7.013, 8.045, 7.778], [2.581, 8.525, 1.283], [3.758, 3.044, 10.336], [2.424, 2.646, 5.63], [6.486, 1.643, 2.88], [8.062, 1.812, 5.495], [10.25, 3.828, 6.098], [9.647, 3.166, 8.886], [5.567, 5.348, 3.905], [6.782, 9.847, 0.767], [9.727, 9.737, 4.844], [4.592, 8.911, 9.435], [0.455, 0.178, 2.176], [10.41, 3.363, 1.461], [7.426, 4.256, 1.762], [6.627, 3.87, 9.391]], "Y": [[1.47, 5.68, 10.275], [2.276, 6.063, 6.445], [0.731, 6.17, 3.283], [5.001, 0.152, 6.337], [8.49, 0.305, 8.187], [1.926, 0.692, 8.251]]}}, "structure_relaxed_by_dft": {"cubic_cell_side_angstrom": 10.444, "positions_angstrom": {"O": [[9.171, 0.514, 5.737], [10.226, 8.536, 5.877], [6.196, 4.704, 8.113], [10.315, 3.729, 10.261], [6.594, 0.272, 2.125], [10.161, 1.712, 8.56], [2.605, 2.618, 4.015], [2.978, 4.101, 6.216], [3.623, 2.7, 1.494], [7.611, 1.702, 3.988], [5.909, 4.858, 5.438], [5.284, 3.01, 9.842], [0.788, 6.999, 7.95], [3.09, 4.568, 10.078], [3.656, 8.483, 2.482], [0.395, 5.096, 5.311], [0.999, 4.479, 1.864], [6.796, 9.482, 7.111], [7.414, 8.468, 1.418], [5.096, 6.869, 3.923], [0.266, 9.659, 8.158], [5.252, 9.754, 0.221], [8.539, 9.121, 3.884], [3.984, 9.841, 8.221], [7.099, 4.779, 0.27], [3.281, 8.281, 10.218], [8.955, 3.819, 2.034], [5.855, 7.955, 8.952], [6.578, 2.854, 1.861], [6.976, 1.534, 6.608], [9.647, 9.718, 1.613], [8.883, 3.197, 5.651], [4.411, 4.409, 3.309], [2.49, 7.081, 4.423], [6.903, 5.21, 2.962], [6.924, 6.779, 6.813], [7.971, 3.022, 9.061], [0.9, 2.562, 6.067], [2.804, 1.998, 9.556], [1.768, 9.929, 1.42], [5.004, 1.807, 3.627], [4.219, 9.11, 5.025], [10.088, 4.22, 7.739], [0.447, 10.292, 3.796], [1.646, 7.182, 1.385], [9.502, 7.138, 2.505], [3.146, 1.404, 6.394], [8.671, 8.154, 8.132], [7.672, 0.024, 10.065], [0.275, 1.753, 1.78], [4.327, 6.355, 7.06]], "Si": [[5.745, 5.647, 6.867], [3.889, 2.896, 3.063], [3.867, 7.936, 4.007], [10.256, 8.239, 7.549], [8.748, 8.536, 2.344], [7.018, 8.046, 7.776], [2.603, 8.504, 1.27], [3.702, 3.072, 10.33], [2.492, 2.702, 5.653], [6.448, 1.634, 2.889], [8.095, 1.79, 5.507], [10.29, 3.821, 6.136], [9.593, 3.162, 8.887], [5.587, 5.346, 3.924], [6.771, 9.845, 0.777], [9.722, 9.708, 4.819], [4.6, 8.944, 9.432], [0.454, 0.134, 2.156], [10.384, 3.324, 1.452], [7.398, 4.236, 1.779], [6.583, 3.881, 9.425]], "Y": [[1.402, 5.675, 10.266], [2.346, 6.105, 6.432], [0.73, 6.153, 3.299], [5.029, 0.129, 6.323], [8.484, 0.254, 8.179], [1.9, 0.771, 8.166]]}}, "run_times": ["a learned potential's quench at 7 K/ps in LAMMPS, 4 melts to a run, 4 runs (398 to 403 atoms): 3,924 to 4,207 s each on 4 vCPUs (AMD EPYC).", "a learned potential's quench of 6 small cells in LAMMPS (78 atoms): 181 s on 4 vCPUs (Intel Xeon).", "r²SCAN relaxation, 6 runs (78 to 83 atoms): 26 to 150 s each on 16 vCPUs (AMD EPYC, Intel Xeon).", "r²SCAN single point, 6 runs (78 to 83 atoms): 6 to 22 s each on 16 vCPUs (Intel Xeon).", "HSE06 single point, 6 runs (78 to 83 atoms): 20 to 28 s each on 16 vCPUs (Intel Xeon)."]}